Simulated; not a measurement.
{"series": "Thermal ALD on C54-TiSi₂(131) with SiH4", "what_changes": "the metal's precursor", "about": "These values are gathered from the members' own records, and the series may have further members that aren't given here. A pair of members is compared in the methods that have both. The methods disagree on it if two put it in opposite orders, each by more than any stated margin, and it's otherwise too close to tell if one is within that margin. Signs are counted likewise. A percentage is null where the mean size is within the margin. Agreement between methods doesn't show that they're right.", "quantities": [{"quantity": "the lowest temperature at which the film grows, limited or not, in K", "methods_and_checks": ["Our own mean-field simulations of thermal ALD on one face of the film, every 25 °C from 50 to 650 °C, with rate constants from plane-wave DFT: rev-vdW-DF2's structures and vibrations, and each functional's single points. The model has only the film's own surface and buries free carbon only where a quantity says so, so it can miss the decomposition that ends a real window. It assumes that by-products never return, so that an uphill cycle can run, that a dose of Si or B limits itself, and that just one layer of a compound film can react in a cycle, and mixes freely. It also assumes that H and a co-reactant's own species don't crowd the precursor's, though in DFT's layers they do. Many windows rest on that, so a note gives rev-vdW-DF2's value with shared crowding where it differs. Each cycle has its own list of steps, whose choice can change a carbon-bearing precursor's growth hundreds of times, and decide whether there is any. A full layer can jam, since a step's products need their whole size in it, which can give a false lack of growth. Growth can be very sensitive to those sizes: making one residue 7% smaller cut one cycle's a hundredfold, and giving fragments that differ only in H their own sizes, in place of one, moved some onsets by over 200 K, in several functionals alike. Growth counts as the film's where it's near its composition, the precursor doesn't go on depositing with its residues, and no one foreign solid stays favoured, with over one atom a nm² of its foreign elements on the face, through all the doses (in unlimited growth, the precursor's) of the last cycle, or of most of the last ones where they swing. One usually is after some dose, so a real film may be impure. Growth doesn't count as self-limited where a longer dose of the precursor, or of a co-reactant with Al or Zn, was found to raise the deposit steeply, to several layers. All four functionals put every checked deposition from a halide, a carbonyl or RuO4 too far uphill, by about half of its enthalpy's mean size, so a lack of growth, or etching, may be false even where they agree. This model missed our pass mark against published processes (70% of each outcome right, and temperatures within 50 K, better than guessing their median and 75% in order). So did an earlier version, whose cases guided its changes. It ran at its own doses, on flat faces, and is fitted to no case, but wasn't built blind to any. Growth counted, self-limited or not, at any temperature that the paper tried, unless one foreign solid stayed favoured. The figures are rev-vdW-DF2's. Its new cases are too few for a pass. Of 6 processes that grew the metal, it grew it in 3, but all of those are just old cases with one more dose. In 6 that grew an oxide or a nitride, it grew no metal, but nothing else either. For 7 precursors, its temperatures of decomposition were a mean 219 K from the published ones (42% of the absolute temperature; +162 K with its sign), or 120 K (23%; +40 K) if their carbon can become graphite, against 85 K for guessing their median. Many of the published ones are only upper bounds, and one is disputed. On the old cases, which are no test of the changes, it grew the metal in 19 of the 24 that did (RPBE in 4, and rev-vdW-DF2 in 2 if every adsorbate crowds every other), and wrongly in 3 of the 11 that didn't. It was off by 78 K (16%; +58 K) in 18 lowest reported temperatures of growth, against 47 K for guessing, and by 267 K (50%; +255 K) in 8 of decomposition, or 126 K (24%; +37 K) with graphite, against 86 K. Temperatures outside 50 to 650 °C count as those ends, and without graphite 9 of the 15 precursors didn't decompose below 650 °C. Most of the processes that grew the metal burn the ligands of Ru, Rh or Ir, and none confirms the model's growth from a chloride, or of a silicide or an aluminide. The model also missed our pass mark on published processes for Co, Cu, Ni, Pt, W and four nitrides, with no silicide or aluminide among them. They were listed beforehand, but the model was then changed after runs on closely related cycles, and a few weren't calculated. In rev-vdW-DF2 it grew the metal in 13 of 15 that did (7 if every adsorbate crowds every other, and 4 in RPBE), though two of those were only a Cu precursor's own decomposition. The count stayed at 13 until more of nitrogen's steps were added, which made it 14, but that came after these results had been seen, so the gain is no test. It grew the metal in just 2 of 12 more that had been set aside as poorer tests. It grew a conducting nitride in 2 of 10 that did, and only from 450 °C. Of 28 that gave an oxide, another nitride or nothing, it wrongly grew the conductor in 11 (4 with that crowding), and nothing in 14. With O₂ or O₃ as the only co-reactant, all 12 processes of Co, Cu, Ni and W really gave oxides, but it gave the metal in 7. It was off by a mean 122 K (23% of the absolute temperature; +89 K with its sign) in 11 lowest reported temperatures of growth, most of all on the nitrides, against 79 K for guessing their median. In 11 temperatures of decomposition, many only bounds and none on Cu or Ni, it was off by 264 K (51%; +264 K), or 135 K (26%; +84 K) with graphite, against 66 K. Those figures count as 650 °C the 2 that didn't grow below that, and the 7 that didn't decompose (1 with graphite)."], "members": [{"member": "Ti(C6H6)2", "note": "None up to 923 K in rev-vdW-DF2, r²SCAN+rVV10, optB88-vdW and RPBE. The precursor's carbon has no sink in the model's main runs, so any that stays shuts the face, and limits the growth by assumption. A lack of deposition by the precursor alone, or a window's upper end, is therefore no sign that it's stable. In the other limit, if its carbon can also become graphite with no barrier, which may be too easy, the precursor alone first goes on depositing at 325 °C in rev-vdW-DF2. Near or below the simulated amounts of Si*, DFT's layers rebuild the face or react, so their saturation is unsure, and a real face may go on reacting."}, {"member": "Ti(CH3)2Cp2", "note": "None up to 923 K in rev-vdW-DF2, r²SCAN+rVV10, optB88-vdW and RPBE. The precursor's carbon has no sink in the model's main runs, so any that stays shuts the face, and limits the growth by assumption. A lack of deposition by the precursor alone, or a window's upper end, is therefore no sign that it's stable. In the other limit, if its carbon can also become graphite with no barrier, which may be too easy, the precursor alone first goes on depositing at 375 °C in rev-vdW-DF2. Near or below the simulated amounts of Si*, DFT's layers rebuild the face or react, so their saturation is unsure, and a real face may go on reacting."}, {"member": "Ti(CH3)Cl3", "note": "None up to 923 K in rev-vdW-DF2, r²SCAN+rVV10, optB88-vdW and RPBE. With shared crowding, 648 K. The cycles already deposit from 573 K in RPBE (solid SiC), and only the favouring of that solid keeps this from counting. How much of it would form wasn't calculated. Any metal from the precursor by itself grows at this compound face's rates, though it would soon cover the face, so such growth may be false. The precursor's carbon has no sink in the model's main runs, so any that stays shuts the face, and limits the growth by assumption. A lack of deposition by the precursor alone, or a window's upper end, is therefore no sign that it's stable. In the other limit, if its carbon can also become graphite with no barrier, which may be too easy, the precursor alone first goes on depositing at 275 °C in rev-vdW-DF2. TiCl3 leaves as fast as its vapour pressure in the model allows at 175 °C in rev-vdW-DF2; 200 to 225 °C in r²SCAN+rVV10; 225 to 250 °C in optB88-vdW. That rate is an upper bound, and the pressure can be several powers of ten off, so any etching, onset or end of growth there is unsure. Near or below the simulated amounts of Si*, DFT's layers rebuild the face or react, so their saturation is unsure, and a real face may go on reacting."}, {"member": "Ti(CH3CH(CH3)O)4", "note": "None up to 923 K in rev-vdW-DF2, r²SCAN+rVV10, optB88-vdW and RPBE. The cycles already deposit from 498 K in RPBE (solid SiC), and only the favouring of that solid keeps this from counting. How much of it would form wasn't calculated. Any metal from the precursor by itself grows at this compound face's rates, though it would soon cover the face, so such growth may be false. The precursor's carbon has no sink in the model's main runs, so any that stays shuts the face, and limits the growth by assumption. A lack of deposition by the precursor alone, or a window's upper end, is therefore no sign that it's stable. In the other limit, if its carbon can also become graphite with no barrier, which may be too easy, the precursor alone first goes on depositing at 300 °C in rev-vdW-DF2. Near or below the simulated amounts of Si*, DFT's layers rebuild the face or react, so their saturation is unsure, and a real face may go on reacting."}, {"member": "Ti(N(CH3)2)2Cl2", "note": "None up to 923 K in rev-vdW-DF2, r²SCAN+rVV10, optB88-vdW and RPBE. The cycles already deposit from 648 K in rev-vdW-DF2 (solid SiC) and 723 K in optB88-vdW (solid SiC), and only the favouring of that solid keeps this from counting. How much of it would form wasn't calculated. Any metal from the precursor by itself grows at this compound face's rates, though it would soon cover the face, so such growth may be false. The precursor's carbon has no sink in the model's main runs, so any that stays shuts the face, and limits the growth by assumption. A lack of deposition by the precursor alone, or a window's upper end, is therefore no sign that it's stable. In the other limit, if its carbon can also become graphite with no barrier, which may be too easy, the precursor alone first goes on depositing at 500 °C in rev-vdW-DF2. Near or below the simulated amounts of Si*, DFT's layers rebuild the face or react, so their saturation is unsure, and a real face may go on reacting."}, {"member": "Ti(N(CH3)2)3Cp", "note": "None up to 923 K in rev-vdW-DF2, r²SCAN+rVV10, optB88-vdW and RPBE. As the precursor lands, a ligand already lets go of much of its hold on the metal, so its binding includes that, and its first barriers aren't those of the whole molecule. Whether a search finds such a form is partly chance, and can make similar precursors' binding differ by over 2 eV. The precursor's carbon has no sink in the model's main runs, so any that stays shuts the face, and limits the growth by assumption. A lack of deposition by the precursor alone, or a window's upper end, is therefore no sign that it's stable. In the other limit, if its carbon can also become graphite with no barrier, which may be too easy, the precursor alone first goes on depositing at 400 °C in rev-vdW-DF2. Near or below the simulated amounts of Si*, DFT's layers rebuild the face or react, so their saturation is unsure, and a real face may go on reacting."}, {"member": "Ti(N(CH3)2)4", "note": "None up to 923 K in rev-vdW-DF2, r²SCAN+rVV10, optB88-vdW and RPBE. The precursor's carbon has no sink in the model's main runs, so any that stays shuts the face, and limits the growth by assumption. A lack of deposition by the precursor alone, or a window's upper end, is therefore no sign that it's stable. In the other limit, if its carbon can also become graphite with no barrier, which may be too easy, the precursor alone first goes on depositing at 375 °C in rev-vdW-DF2. Near or below the simulated amounts of Si*, DFT's layers rebuild the face or react, so their saturation is unsure, and a real face may go on reacting."}, {"member": "TiBr4", "note": "With shared crowding, 723 K. Up to 400 °C the film is etched as TiBr3 in only some functionals (400 °C in RPBE), so that may be their error. Near or below the simulated amounts of Si*, DFT's layers rebuild the face or react, so their saturation is unsure, and a real face may go on reacting.", "rev-vdW-DF2": 673.0, "r²SCAN+rVV10": 798.0, "optB88-vdW": 673.0, "RPBE": 573.0}, {"member": "TiCl4", "note": "None up to 923 K in r²SCAN+rVV10. With shared crowding, 673 K. Whether the film grows up to 400 °C in rev-vdW-DF2 is reversed if a metal atom can join or leave the film with one halogen, as at a kink. Near or below the simulated amounts of Si*, DFT's layers rebuild the face or react, so their saturation is unsure, and a real face may go on reacting.", "rev-vdW-DF2": 698.0, "optB88-vdW": 698.0, "RPBE": 623.0}, {"member": "TiCpCl3", "note": "None up to 923 K in rev-vdW-DF2, r²SCAN+rVV10, optB88-vdW and RPBE. The precursor's carbon has no sink in the model's main runs, so any that stays shuts the face, and limits the growth by assumption. A lack of deposition by the precursor alone, or a window's upper end, is therefore no sign that it's stable. In the other limit, if its carbon can also become graphite with no barrier, which may be too easy, the precursor alone first goes on depositing at 425 °C in rev-vdW-DF2. Near or below the simulated amounts of Si*, DFT's layers rebuild the face or react, so their saturation is unsure, and a real face may go on reacting."}, {"member": "TiF4", "note": "With shared crowding, 698 K. TiF3 leaves as fast as its vapour pressure in the model allows at 275 to 325 °C in rev-vdW-DF2; 375 to 475 °C in r²SCAN+rVV10; 325 to 400 °C in optB88-vdW. That rate is an upper bound, and the pressure can be several powers of ten off, so any etching, onset or end of growth there is unsure. Near or below the simulated amounts of Si*, DFT's layers rebuild the face or react, so their saturation is unsure, and a real face may go on reacting.", "rev-vdW-DF2": 673.0, "r²SCAN+rVV10": 748.0, "optB88-vdW": 673.0, "RPBE": 648.0}, {"member": "TiI4", "note": "With shared crowding, none. Up to 400 °C the film is etched as TiI3 (which is assumed to be as volatile as TiBr3) in only some functionals (375 to 400 °C in RPBE), so that may be their error. Near or below the simulated amounts of Si*, DFT's layers rebuild the face or react, so their saturation is unsure, and a real face may go on reacting.", "rev-vdW-DF2": 598.0, "r²SCAN+rVV10": 648.0, "optB88-vdW": 573.0, "RPBE": 523.0}], "agreement": {"all methods but RPBE": {"on_each_member's_sign": {"agree": 4, "disagree": 0}, "on_each_pair's_order": {"agree": 3, "disagree": 0, "too_close_to_tell": 3}}, "all methods": {"on_each_member's_sign": {"agree": 4, "disagree": 0}, "on_each_pair's_order": {"agree": 3, "disagree": 1, "too_close_to_tell": 2}}, "optB88-vdW against rev-vdW-DF2": {"on_each_member's_sign": {"agree": 4, "disagree": 0}, "on_each_pair's_order": {"agree": 3, "disagree": 0, "too_close_to_tell": 3}, "mean_difference": -6.25, "mean_absolute_difference_as_percent_of_the_mean_size": 0.9}, "r²SCAN+rVV10 against rev-vdW-DF2": {"on_each_member's_sign": {"agree": 3, "disagree": 0}, "on_each_pair's_order": {"agree": 2, "disagree": 0, "too_close_to_tell": 1}, "mean_difference": 83.3, "mean_absolute_difference_as_percent_of_the_mean_size": 12.9}, "RPBE against rev-vdW-DF2": {"on_each_member's_sign": {"agree": 4, "disagree": 0}, "on_each_pair's_order": {"agree": 3, "disagree": 0, "too_close_to_tell": 3}, "mean_difference": -68.8, "mean_absolute_difference_as_percent_of_the_mean_size": 10.4, "mean_absolute_difference_in_changes_between_members_as_percent_of_their_mean_size": 75.0}}}, {"quantity": "the lowest temperature at which the precursor by itself goes on depositing its metal, or a carbide, nitride, oxide or phosphide of it, in K", "methods_and_checks": ["Our own mean-field simulations of thermal ALD on one face of the film, every 25 °C from 50 to 650 °C, with rate constants from plane-wave DFT: rev-vdW-DF2's structures and vibrations, and each functional's single points. The model has only the film's own surface and buries free carbon only where a quantity says so, so it can miss the decomposition that ends a real window. It assumes that by-products never return, so that an uphill cycle can run, that a dose of Si or B limits itself, and that just one layer of a compound film can react in a cycle, and mixes freely. It also assumes that H and a co-reactant's own species don't crowd the precursor's, though in DFT's layers they do. Many windows rest on that, so a note gives rev-vdW-DF2's value with shared crowding where it differs. Each cycle has its own list of steps, whose choice can change a carbon-bearing precursor's growth hundreds of times, and decide whether there is any. A full layer can jam, since a step's products need their whole size in it, which can give a false lack of growth. Growth can be very sensitive to those sizes: making one residue 7% smaller cut one cycle's a hundredfold, and giving fragments that differ only in H their own sizes, in place of one, moved some onsets by over 200 K, in several functionals alike. Growth counts as the film's where it's near its composition, the precursor doesn't go on depositing with its residues, and no one foreign solid stays favoured, with over one atom a nm² of its foreign elements on the face, through all the doses (in unlimited growth, the precursor's) of the last cycle, or of most of the last ones where they swing. One usually is after some dose, so a real film may be impure. Growth doesn't count as self-limited where a longer dose of the precursor, or of a co-reactant with Al or Zn, was found to raise the deposit steeply, to several layers. All four functionals put every checked deposition from a halide, a carbonyl or RuO4 too far uphill, by about half of its enthalpy's mean size, so a lack of growth, or etching, may be false even where they agree. This model missed our pass mark against published processes (70% of each outcome right, and temperatures within 50 K, better than guessing their median and 75% in order). So did an earlier version, whose cases guided its changes. It ran at its own doses, on flat faces, and is fitted to no case, but wasn't built blind to any. Growth counted, self-limited or not, at any temperature that the paper tried, unless one foreign solid stayed favoured. The figures are rev-vdW-DF2's. Its new cases are too few for a pass. Of 6 processes that grew the metal, it grew it in 3, but all of those are just old cases with one more dose. In 6 that grew an oxide or a nitride, it grew no metal, but nothing else either. For 7 precursors, its temperatures of decomposition were a mean 219 K from the published ones (42% of the absolute temperature; +162 K with its sign), or 120 K (23%; +40 K) if their carbon can become graphite, against 85 K for guessing their median. Many of the published ones are only upper bounds, and one is disputed. On the old cases, which are no test of the changes, it grew the metal in 19 of the 24 that did (RPBE in 4, and rev-vdW-DF2 in 2 if every adsorbate crowds every other), and wrongly in 3 of the 11 that didn't. It was off by 78 K (16%; +58 K) in 18 lowest reported temperatures of growth, against 47 K for guessing, and by 267 K (50%; +255 K) in 8 of decomposition, or 126 K (24%; +37 K) with graphite, against 86 K. Temperatures outside 50 to 650 °C count as those ends, and without graphite 9 of the 15 precursors didn't decompose below 650 °C. Most of the processes that grew the metal burn the ligands of Ru, Rh or Ir, and none confirms the model's growth from a chloride, or of a silicide or an aluminide. The model also missed our pass mark on published processes for Co, Cu, Ni, Pt, W and four nitrides, with no silicide or aluminide among them. They were listed beforehand, but the model was then changed after runs on closely related cycles, and a few weren't calculated. In rev-vdW-DF2 it grew the metal in 13 of 15 that did (7 if every adsorbate crowds every other, and 4 in RPBE), though two of those were only a Cu precursor's own decomposition. The count stayed at 13 until more of nitrogen's steps were added, which made it 14, but that came after these results had been seen, so the gain is no test. It grew the metal in just 2 of 12 more that had been set aside as poorer tests. It grew a conducting nitride in 2 of 10 that did, and only from 450 °C. Of 28 that gave an oxide, another nitride or nothing, it wrongly grew the conductor in 11 (4 with that crowding), and nothing in 14. With O₂ or O₃ as the only co-reactant, all 12 processes of Co, Cu, Ni and W really gave oxides, but it gave the metal in 7. It was off by a mean 122 K (23% of the absolute temperature; +89 K with its sign) in 11 lowest reported temperatures of growth, most of all on the nitrides, against 79 K for guessing their median. In 11 temperatures of decomposition, many only bounds and none on Cu or Ni, it was off by 264 K (51%; +264 K), or 135 K (26%; +84 K) with graphite, against 66 K. Those figures count as 650 °C the 2 that didn't grow below that, and the 7 that didn't decompose (1 with graphite)."], "members": [{"member": "Ti(C6H6)2", "note": "No temperature can be given in rev-vdW-DF2, r²SCAN+rVV10, optB88-vdW and RPBE. The precursor's carbon has no sink in the model's main runs, so any that stays shuts the face, and limits the growth by assumption. A lack of deposition by the precursor alone, or a window's upper end, is therefore no sign that it's stable. In the other limit, if its carbon can also become graphite with no barrier, which may be too easy, the precursor alone first goes on depositing at 325 °C in rev-vdW-DF2."}, {"member": "Ti(CH3)2Cp2", "note": "No temperature can be given in rev-vdW-DF2, r²SCAN+rVV10, optB88-vdW and RPBE. The precursor's carbon has no sink in the model's main runs, so any that stays shuts the face, and limits the growth by assumption. A lack of deposition by the precursor alone, or a window's upper end, is therefore no sign that it's stable. In the other limit, if its carbon can also become graphite with no barrier, which may be too easy, the precursor alone first goes on depositing at 375 °C in rev-vdW-DF2."}, {"member": "Ti(CH3)Cl3", "note": "No temperature can be given in rev-vdW-DF2 and r²SCAN+rVV10. With shared crowding, 523 K. Any metal from the precursor by itself grows at this compound face's rates, though it would soon cover the face, so such growth may be false. The precursor's carbon has no sink in the model's main runs, so any that stays shuts the face, and limits the growth by assumption. A lack of deposition by the precursor alone, or a window's upper end, is therefore no sign that it's stable. In the other limit, if its carbon can also become graphite with no barrier, which may be too easy, the precursor alone first goes on depositing at 275 °C in rev-vdW-DF2. TiCl3 leaves as fast as its vapour pressure in the model allows at 200 to 225 °C in r²SCAN+rVV10; 225 to 250 °C in optB88-vdW. That rate is an upper bound, and the pressure can be several powers of ten off, so any etching, onset or end of growth there is unsure.", "optB88-vdW": 573.0, "RPBE": 598.0}, {"member": "Ti(CH3CH(CH3)O)4", "note": "No temperature can be given in rev-vdW-DF2 and r²SCAN+rVV10. With shared crowding, 823 K. Any metal from the precursor by itself grows at this compound face's rates, though it would soon cover the face, so such growth may be false. The precursor's carbon has no sink in the model's main runs, so any that stays shuts the face, and limits the growth by assumption. A lack of deposition by the precursor alone, or a window's upper end, is therefore no sign that it's stable. In the other limit, if its carbon can also become graphite with no barrier, which may be too easy, the precursor alone first goes on depositing at 300 °C in rev-vdW-DF2.", "optB88-vdW": 898.0, "RPBE": 573.0}, {"member": "Ti(N(CH3)2)2Cl2", "note": "No temperature can be given in RPBE. With shared crowding, 823 K. Any metal from the precursor by itself grows at this compound face's rates, though it would soon cover the face, so such growth may be false. The precursor's carbon has no sink in the model's main runs, so any that stays shuts the face, and limits the growth by assumption. A lack of deposition by the precursor alone, or a window's upper end, is therefore no sign that it's stable. In the other limit, if its carbon can also become graphite with no barrier, which may be too easy, the precursor alone first goes on depositing at 500 °C in rev-vdW-DF2.", "rev-vdW-DF2": 773.0, "r²SCAN+rVV10": 848.0, "optB88-vdW": 823.0}, {"member": "Ti(N(CH3)2)3Cp", "note": "No temperature can be given in rev-vdW-DF2, r²SCAN+rVV10, optB88-vdW and RPBE. As the precursor lands, a ligand already lets go of much of its hold on the metal, so its binding includes that, and its first barriers aren't those of the whole molecule. Whether a search finds such a form is partly chance, and can make similar precursors' binding differ by over 2 eV. The precursor's carbon has no sink in the model's main runs, so any that stays shuts the face, and limits the growth by assumption. A lack of deposition by the precursor alone, or a window's upper end, is therefore no sign that it's stable. In the other limit, if its carbon can also become graphite with no barrier, which may be too easy, the precursor alone first goes on depositing at 400 °C in rev-vdW-DF2."}, {"member": "Ti(N(CH3)2)4", "note": "No temperature can be given in rev-vdW-DF2, r²SCAN+rVV10, optB88-vdW and RPBE. The precursor's carbon has no sink in the model's main runs, so any that stays shuts the face, and limits the growth by assumption. A lack of deposition by the precursor alone, or a window's upper end, is therefore no sign that it's stable. In the other limit, if its carbon can also become graphite with no barrier, which may be too easy, the precursor alone first goes on depositing at 375 °C in rev-vdW-DF2."}, {"member": "TiBr4", "note": "None up to 923 K in rev-vdW-DF2, r²SCAN+rVV10, optB88-vdW and RPBE."}, {"member": "TiCl4", "note": "None up to 923 K in rev-vdW-DF2, r²SCAN+rVV10, optB88-vdW and RPBE. "}, {"member": "TiCpCl3", "note": "No temperature can be given in rev-vdW-DF2, r²SCAN+rVV10, optB88-vdW and RPBE. The precursor's carbon has no sink in the model's main runs, so any that stays shuts the face, and limits the growth by assumption. A lack of deposition by the precursor alone, or a window's upper end, is therefore no sign that it's stable. In the other limit, if its carbon can also become graphite with no barrier, which may be too easy, the precursor alone first goes on depositing at 425 °C in rev-vdW-DF2."}, {"member": "TiF4", "note": "None up to 923 K in rev-vdW-DF2, r²SCAN+rVV10, optB88-vdW and RPBE. TiF3 leaves as fast as its vapour pressure in the model allows at 375 to 400 °C in r²SCAN+rVV10; 325 °C in optB88-vdW. That rate is an upper bound, and the pressure can be several powers of ten off, so any etching, onset or end of growth there is unsure."}, {"member": "TiI4", "note": "None up to 923 K in rev-vdW-DF2, r²SCAN+rVV10, optB88-vdW and RPBE."}], "agreement": {"all methods but RPBE": {"on_each_member's_sign": {"agree": 1, "disagree": 0}, "on_each_pair's_order": {"agree": 0, "disagree": 0}}, "all methods": {"on_each_member's_sign": {"agree": 3, "disagree": 0}, "on_each_pair's_order": {"agree": 0, "disagree": 0, "too_close_to_tell": 1}}, "RPBE against optB88-vdW": {"on_each_member's_sign": {"agree": 2, "disagree": 0}, "on_each_pair's_order": {"agree": 0, "disagree": 0, "too_close_to_tell": 1}, "mean_difference": -150.0, "mean_absolute_difference_as_percent_of_the_mean_size": 23.8, "mean_absolute_difference_in_changes_between_members_as_percent_of_their_mean_size": 107.7}}}, {"quantity": "the lowest temperature at which one dose of the precursor by itself leaves a C atom a nm² in broken ligands, in K", "methods_and_checks": ["Our own mean-field simulations of thermal ALD on one face of the film, every 25 °C from 50 to 650 °C, with rate constants from plane-wave DFT: rev-vdW-DF2's structures and vibrations, and each functional's single points. The model has only the film's own surface and buries free carbon only where a quantity says so, so it can miss the decomposition that ends a real window. It assumes that by-products never return, so that an uphill cycle can run, that a dose of Si or B limits itself, and that just one layer of a compound film can react in a cycle, and mixes freely. It also assumes that H and a co-reactant's own species don't crowd the precursor's, though in DFT's layers they do. Many windows rest on that, so a note gives rev-vdW-DF2's value with shared crowding where it differs. Each cycle has its own list of steps, whose choice can change a carbon-bearing precursor's growth hundreds of times, and decide whether there is any. A full layer can jam, since a step's products need their whole size in it, which can give a false lack of growth. Growth can be very sensitive to those sizes: making one residue 7% smaller cut one cycle's a hundredfold, and giving fragments that differ only in H their own sizes, in place of one, moved some onsets by over 200 K, in several functionals alike. Growth counts as the film's where it's near its composition, the precursor doesn't go on depositing with its residues, and no one foreign solid stays favoured, with over one atom a nm² of its foreign elements on the face, through all the doses (in unlimited growth, the precursor's) of the last cycle, or of most of the last ones where they swing. One usually is after some dose, so a real film may be impure. Growth doesn't count as self-limited where a longer dose of the precursor, or of a co-reactant with Al or Zn, was found to raise the deposit steeply, to several layers. All four functionals put every checked deposition from a halide, a carbonyl or RuO4 too far uphill, by about half of its enthalpy's mean size, so a lack of growth, or etching, may be false even where they agree. This model missed our pass mark against published processes (70% of each outcome right, and temperatures within 50 K, better than guessing their median and 75% in order). So did an earlier version, whose cases guided its changes. It ran at its own doses, on flat faces, and is fitted to no case, but wasn't built blind to any. Growth counted, self-limited or not, at any temperature that the paper tried, unless one foreign solid stayed favoured. The figures are rev-vdW-DF2's. Its new cases are too few for a pass. Of 6 processes that grew the metal, it grew it in 3, but all of those are just old cases with one more dose. In 6 that grew an oxide or a nitride, it grew no metal, but nothing else either. For 7 precursors, its temperatures of decomposition were a mean 219 K from the published ones (42% of the absolute temperature; +162 K with its sign), or 120 K (23%; +40 K) if their carbon can become graphite, against 85 K for guessing their median. Many of the published ones are only upper bounds, and one is disputed. On the old cases, which are no test of the changes, it grew the metal in 19 of the 24 that did (RPBE in 4, and rev-vdW-DF2 in 2 if every adsorbate crowds every other), and wrongly in 3 of the 11 that didn't. It was off by 78 K (16%; +58 K) in 18 lowest reported temperatures of growth, against 47 K for guessing, and by 267 K (50%; +255 K) in 8 of decomposition, or 126 K (24%; +37 K) with graphite, against 86 K. Temperatures outside 50 to 650 °C count as those ends, and without graphite 9 of the 15 precursors didn't decompose below 650 °C. Most of the processes that grew the metal burn the ligands of Ru, Rh or Ir, and none confirms the model's growth from a chloride, or of a silicide or an aluminide. The model also missed our pass mark on published processes for Co, Cu, Ni, Pt, W and four nitrides, with no silicide or aluminide among them. They were listed beforehand, but the model was then changed after runs on closely related cycles, and a few weren't calculated. In rev-vdW-DF2 it grew the metal in 13 of 15 that did (7 if every adsorbate crowds every other, and 4 in RPBE), though two of those were only a Cu precursor's own decomposition. The count stayed at 13 until more of nitrogen's steps were added, which made it 14, but that came after these results had been seen, so the gain is no test. It grew the metal in just 2 of 12 more that had been set aside as poorer tests. It grew a conducting nitride in 2 of 10 that did, and only from 450 °C. Of 28 that gave an oxide, another nitride or nothing, it wrongly grew the conductor in 11 (4 with that crowding), and nothing in 14. With O₂ or O₃ as the only co-reactant, all 12 processes of Co, Cu, Ni and W really gave oxides, but it gave the metal in 7. It was off by a mean 122 K (23% of the absolute temperature; +89 K with its sign) in 11 lowest reported temperatures of growth, most of all on the nitrides, against 79 K for guessing their median. In 11 temperatures of decomposition, many only bounds and none on Cu or Ni, it was off by 264 K (51%; +264 K), or 135 K (26%; +84 K) with graphite, against 66 K. Those figures count as 650 °C the 2 that didn't grow below that, and the 7 that didn't decompose (1 with graphite)."], "members": [{"member": "Ti(C6H6)2", "note": "None up to 923 K in RPBE. Perhaps lower in rev-vdW-DF2, r²SCAN+rVV10 and optB88-vdW. The precursor's carbon has no sink in the model's main runs, so any that stays shuts the face, and limits the growth by assumption. A lack of deposition by the precursor alone, or a window's upper end, is therefore no sign that it's stable. In the other limit, if its carbon can also become graphite with no barrier, which may be too easy, the precursor alone first goes on depositing at 325 °C in rev-vdW-DF2.", "rev-vdW-DF2": 323.0, "r²SCAN+rVV10": 323.0, "optB88-vdW": 323.0}, {"member": "Ti(CH3)2Cp2", "note": "Perhaps lower in rev-vdW-DF2, r²SCAN+rVV10, optB88-vdW and RPBE. The precursor's carbon has no sink in the model's main runs, so any that stays shuts the face, and limits the growth by assumption. A lack of deposition by the precursor alone, or a window's upper end, is therefore no sign that it's stable. In the other limit, if its carbon can also become graphite with no barrier, which may be too easy, the precursor alone first goes on depositing at 375 °C in rev-vdW-DF2.", "rev-vdW-DF2": 323.0, "r²SCAN+rVV10": 323.0, "optB88-vdW": 323.0, "RPBE": 323.0}, {"member": "Ti(CH3)Cl3", "note": "Perhaps lower in rev-vdW-DF2, r²SCAN+rVV10, optB88-vdW and RPBE. Any metal from the precursor by itself grows at this compound face's rates, though it would soon cover the face, so such growth may be false. The precursor's carbon has no sink in the model's main runs, so any that stays shuts the face, and limits the growth by assumption. A lack of deposition by the precursor alone, or a window's upper end, is therefore no sign that it's stable. In the other limit, if its carbon can also become graphite with no barrier, which may be too easy, the precursor alone first goes on depositing at 275 °C in rev-vdW-DF2. TiCl3 leaves as fast as its vapour pressure in the model allows at 200 to 225 °C in r²SCAN+rVV10; 225 to 250 °C in optB88-vdW. That rate is an upper bound, and the pressure can be several powers of ten off, so any etching, onset or end of growth there is unsure.", "rev-vdW-DF2": 323.0, "r²SCAN+rVV10": 323.0, "optB88-vdW": 323.0, "RPBE": 323.0}, {"member": "Ti(CH3CH(CH3)O)4", "note": "Perhaps lower in rev-vdW-DF2, r²SCAN+rVV10 and optB88-vdW. With shared crowding, 498 K. Any metal from the precursor by itself grows at this compound face's rates, though it would soon cover the face, so such growth may be false. The precursor's carbon has no sink in the model's main runs, so any that stays shuts the face, and limits the growth by assumption. A lack of deposition by the precursor alone, or a window's upper end, is therefore no sign that it's stable. In the other limit, if its carbon can also become graphite with no barrier, which may be too easy, the precursor alone first goes on depositing at 300 °C in rev-vdW-DF2.", "rev-vdW-DF2": 323.0, "r²SCAN+rVV10": 323.0, "optB88-vdW": 323.0, "RPBE": 648.0}, {"member": "Ti(N(CH3)2)2Cl2", "note": "Perhaps lower in rev-vdW-DF2, r²SCAN+rVV10, optB88-vdW and RPBE. Any metal from the precursor by itself grows at this compound face's rates, though it would soon cover the face, so such growth may be false. The precursor's carbon has no sink in the model's main runs, so any that stays shuts the face, and limits the growth by assumption. A lack of deposition by the precursor alone, or a window's upper end, is therefore no sign that it's stable. In the other limit, if its carbon can also become graphite with no barrier, which may be too easy, the precursor alone first goes on depositing at 500 °C in rev-vdW-DF2.", "rev-vdW-DF2": 323.0, "r²SCAN+rVV10": 323.0, "optB88-vdW": 323.0, "RPBE": 323.0}, {"member": "Ti(N(CH3)2)3Cp", "note": "None up to 923 K in RPBE. Perhaps lower in rev-vdW-DF2, r²SCAN+rVV10 and optB88-vdW. As the precursor lands, a ligand already lets go of much of its hold on the metal, so its binding includes that, and its first barriers aren't those of the whole molecule. Whether a search finds such a form is partly chance, and can make similar precursors' binding differ by over 2 eV. The precursor's carbon has no sink in the model's main runs, so any that stays shuts the face, and limits the growth by assumption. A lack of deposition by the precursor alone, or a window's upper end, is therefore no sign that it's stable. In the other limit, if its carbon can also become graphite with no barrier, which may be too easy, the precursor alone first goes on depositing at 400 °C in rev-vdW-DF2.", "rev-vdW-DF2": 323.0, "r²SCAN+rVV10": 323.0, "optB88-vdW": 323.0}, {"member": "Ti(N(CH3)2)4", "note": "None up to 923 K in RPBE. Perhaps lower in rev-vdW-DF2, r²SCAN+rVV10 and optB88-vdW. The precursor's carbon has no sink in the model's main runs, so any that stays shuts the face, and limits the growth by assumption. A lack of deposition by the precursor alone, or a window's upper end, is therefore no sign that it's stable. In the other limit, if its carbon can also become graphite with no barrier, which may be too easy, the precursor alone first goes on depositing at 375 °C in rev-vdW-DF2.", "rev-vdW-DF2": 323.0, "r²SCAN+rVV10": 323.0, "optB88-vdW": 323.0}, {"member": "TiCpCl3", "note": "With shared crowding, 573 K. The precursor's carbon has no sink in the model's main runs, so any that stays shuts the face, and limits the growth by assumption. A lack of deposition by the precursor alone, or a window's upper end, is therefore no sign that it's stable. In the other limit, if its carbon can also become graphite with no barrier, which may be too easy, the precursor alone first goes on depositing at 425 °C in rev-vdW-DF2.", "rev-vdW-DF2": 423.0, "r²SCAN+rVV10": 473.0, "optB88-vdW": 423.0, "RPBE": 573.0}], "agreement": {"all methods but RPBE": {"on_each_member's_sign": {"agree": 8, "disagree": 0}, "on_each_pair's_order": {"agree": 7, "disagree": 0, "too_close_to_tell": 21}}, "all methods": {"on_each_member's_sign": {"agree": 8, "disagree": 0}, "on_each_pair's_order": {"agree": 6, "disagree": 1, "too_close_to_tell": 21}}, "r²SCAN+rVV10 against rev-vdW-DF2": {"on_each_member's_sign": {"agree": 8, "disagree": 0}, "on_each_pair's_order": {"agree": 7, "disagree": 0, "too_close_to_tell": 21}, "mean_difference": 6.25, "mean_absolute_difference_as_percent_of_the_mean_size": 1.9, "mean_absolute_difference_in_changes_between_members_as_percent_of_their_mean_size": null}, "optB88-vdW against rev-vdW-DF2": {"on_each_member's_sign": {"agree": 8, "disagree": 0}, "on_each_pair's_order": {"agree": 7, "disagree": 0, "too_close_to_tell": 21}, "mean_difference": 0.0, "mean_absolute_difference_as_percent_of_the_mean_size": 0.0, "mean_absolute_difference_in_changes_between_members_as_percent_of_their_mean_size": null}, "RPBE against rev-vdW-DF2": {"on_each_member's_sign": {"agree": 5, "disagree": 0}, "on_each_pair's_order": {"agree": 3, "disagree": 1, "too_close_to_tell": 6}, "mean_difference": 95.0, "mean_absolute_difference_as_percent_of_the_mean_size": 27.7, "mean_absolute_difference_in_changes_between_members_as_percent_of_their_mean_size": 400.0}}}, {"quantity": "the lowest temperature at which the precursor by itself goes on depositing if its carbon can also become graphite with no barrier, in K", "methods_and_checks": ["Our own mean-field simulations of thermal ALD on one face of the film, every 25 °C from 50 to 650 °C, with rate constants from plane-wave DFT: rev-vdW-DF2's structures and vibrations, and each functional's single points. The model has only the film's own surface and buries free carbon only where a quantity says so, so it can miss the decomposition that ends a real window. It assumes that by-products never return, so that an uphill cycle can run, that a dose of Si or B limits itself, and that just one layer of a compound film can react in a cycle, and mixes freely. It also assumes that H and a co-reactant's own species don't crowd the precursor's, though in DFT's layers they do. Many windows rest on that, so a note gives rev-vdW-DF2's value with shared crowding where it differs. Each cycle has its own list of steps, whose choice can change a carbon-bearing precursor's growth hundreds of times, and decide whether there is any. A full layer can jam, since a step's products need their whole size in it, which can give a false lack of growth. Growth can be very sensitive to those sizes: making one residue 7% smaller cut one cycle's a hundredfold, and giving fragments that differ only in H their own sizes, in place of one, moved some onsets by over 200 K, in several functionals alike. Growth counts as the film's where it's near its composition, the precursor doesn't go on depositing with its residues, and no one foreign solid stays favoured, with over one atom a nm² of its foreign elements on the face, through all the doses (in unlimited growth, the precursor's) of the last cycle, or of most of the last ones where they swing. One usually is after some dose, so a real film may be impure. Growth doesn't count as self-limited where a longer dose of the precursor, or of a co-reactant with Al or Zn, was found to raise the deposit steeply, to several layers. All four functionals put every checked deposition from a halide, a carbonyl or RuO4 too far uphill, by about half of its enthalpy's mean size, so a lack of growth, or etching, may be false even where they agree. This model missed our pass mark against published processes (70% of each outcome right, and temperatures within 50 K, better than guessing their median and 75% in order). So did an earlier version, whose cases guided its changes. It ran at its own doses, on flat faces, and is fitted to no case, but wasn't built blind to any. Growth counted, self-limited or not, at any temperature that the paper tried, unless one foreign solid stayed favoured. The figures are rev-vdW-DF2's. Its new cases are too few for a pass. Of 6 processes that grew the metal, it grew it in 3, but all of those are just old cases with one more dose. In 6 that grew an oxide or a nitride, it grew no metal, but nothing else either. For 7 precursors, its temperatures of decomposition were a mean 219 K from the published ones (42% of the absolute temperature; +162 K with its sign), or 120 K (23%; +40 K) if their carbon can become graphite, against 85 K for guessing their median. Many of the published ones are only upper bounds, and one is disputed. On the old cases, which are no test of the changes, it grew the metal in 19 of the 24 that did (RPBE in 4, and rev-vdW-DF2 in 2 if every adsorbate crowds every other), and wrongly in 3 of the 11 that didn't. It was off by 78 K (16%; +58 K) in 18 lowest reported temperatures of growth, against 47 K for guessing, and by 267 K (50%; +255 K) in 8 of decomposition, or 126 K (24%; +37 K) with graphite, against 86 K. Temperatures outside 50 to 650 °C count as those ends, and without graphite 9 of the 15 precursors didn't decompose below 650 °C. Most of the processes that grew the metal burn the ligands of Ru, Rh or Ir, and none confirms the model's growth from a chloride, or of a silicide or an aluminide. The model also missed our pass mark on published processes for Co, Cu, Ni, Pt, W and four nitrides, with no silicide or aluminide among them. They were listed beforehand, but the model was then changed after runs on closely related cycles, and a few weren't calculated. In rev-vdW-DF2 it grew the metal in 13 of 15 that did (7 if every adsorbate crowds every other, and 4 in RPBE), though two of those were only a Cu precursor's own decomposition. The count stayed at 13 until more of nitrogen's steps were added, which made it 14, but that came after these results had been seen, so the gain is no test. It grew the metal in just 2 of 12 more that had been set aside as poorer tests. It grew a conducting nitride in 2 of 10 that did, and only from 450 °C. Of 28 that gave an oxide, another nitride or nothing, it wrongly grew the conductor in 11 (4 with that crowding), and nothing in 14. With O₂ or O₃ as the only co-reactant, all 12 processes of Co, Cu, Ni and W really gave oxides, but it gave the metal in 7. It was off by a mean 122 K (23% of the absolute temperature; +89 K with its sign) in 11 lowest reported temperatures of growth, most of all on the nitrides, against 79 K for guessing their median. In 11 temperatures of decomposition, many only bounds and none on Cu or Ni, it was off by 264 K (51%; +264 K), or 135 K (26%; +84 K) with graphite, against 66 K. Those figures count as 650 °C the 2 that didn't grow below that, and the 7 that didn't decompose (1 with graphite)."], "members": [{"member": "Ti(C6H6)2", "note": "No temperature can be given in RPBE. With shared crowding, 623 K. The precursor's carbon has no sink in the model's main runs, so any that stays shuts the face, and limits the growth by assumption. A lack of deposition by the precursor alone, or a window's upper end, is therefore no sign that it's stable. In the other limit, if its carbon can also become graphite with no barrier, which may be too easy, the precursor alone first goes on depositing at 325 °C in rev-vdW-DF2.", "rev-vdW-DF2": 598.0, "r²SCAN+rVV10": 623.0, "optB88-vdW": 598.0}, {"member": "Ti(CH3)2Cp2", "note": "The precursor's carbon has no sink in the model's main runs, so any that stays shuts the face, and limits the growth by assumption. A lack of deposition by the precursor alone, or a window's upper end, is therefore no sign that it's stable. In the other limit, if its carbon can also become graphite with no barrier, which may be too easy, the precursor alone first goes on depositing at 375 °C in rev-vdW-DF2.", "rev-vdW-DF2": 648.0, "r²SCAN+rVV10": 673.0, "optB88-vdW": 623.0, "RPBE": 773.0}, {"member": "Ti(CH3)Cl3", "note": "With shared crowding, 498 K. Any metal from the precursor by itself grows at this compound face's rates, though it would soon cover the face, so such growth may be false. The precursor's carbon has no sink in the model's main runs, so any that stays shuts the face, and limits the growth by assumption. A lack of deposition by the precursor alone, or a window's upper end, is therefore no sign that it's stable. In the other limit, if its carbon can also become graphite with no barrier, which may be too easy, the precursor alone first goes on depositing at 275 °C in rev-vdW-DF2. TiCl3 leaves as fast as its vapour pressure in the model allows at 200 to 225 °C in r²SCAN+rVV10; 225 to 250 °C in optB88-vdW. That rate is an upper bound, and the pressure can be several powers of ten off, so any etching, onset or end of growth there is unsure.", "rev-vdW-DF2": 548.0, "r²SCAN+rVV10": 548.0, "optB88-vdW": 548.0, "RPBE": 598.0}, {"member": "Ti(CH3CH(CH3)O)4", "note": "Any metal from the precursor by itself grows at this compound face's rates, though it would soon cover the face, so such growth may be false. The precursor's carbon has no sink in the model's main runs, so any that stays shuts the face, and limits the growth by assumption. A lack of deposition by the precursor alone, or a window's upper end, is therefore no sign that it's stable. In the other limit, if its carbon can also become graphite with no barrier, which may be too easy, the precursor alone first goes on depositing at 300 °C in rev-vdW-DF2.", "rev-vdW-DF2": 573.0, "r²SCAN+rVV10": 723.0, "optB88-vdW": 548.0, "RPBE": 523.0}, {"member": "Ti(N(CH3)2)2Cl2", "note": "No temperature can be given in RPBE. With shared crowding, 823 K. Any metal from the precursor by itself grows at this compound face's rates, though it would soon cover the face, so such growth may be false. The precursor's carbon has no sink in the model's main runs, so any that stays shuts the face, and limits the growth by assumption. A lack of deposition by the precursor alone, or a window's upper end, is therefore no sign that it's stable. In the other limit, if its carbon can also become graphite with no barrier, which may be too easy, the precursor alone first goes on depositing at 500 °C in rev-vdW-DF2.", "rev-vdW-DF2": 773.0, "r²SCAN+rVV10": 773.0, "optB88-vdW": 823.0}, {"member": "Ti(N(CH3)2)3Cp", "note": "No temperature can be given in RPBE. As the precursor lands, a ligand already lets go of much of its hold on the metal, so its binding includes that, and its first barriers aren't those of the whole molecule. Whether a search finds such a form is partly chance, and can make similar precursors' binding differ by over 2 eV. The precursor's carbon has no sink in the model's main runs, so any that stays shuts the face, and limits the growth by assumption. A lack of deposition by the precursor alone, or a window's upper end, is therefore no sign that it's stable. In the other limit, if its carbon can also become graphite with no barrier, which may be too easy, the precursor alone first goes on depositing at 400 °C in rev-vdW-DF2.", "rev-vdW-DF2": 673.0, "r²SCAN+rVV10": 898.0, "optB88-vdW": 648.0}, {"member": "Ti(N(CH3)2)4", "note": "No temperature can be given in RPBE. With shared crowding, 623 K. The precursor's carbon has no sink in the model's main runs, so any that stays shuts the face, and limits the growth by assumption. A lack of deposition by the precursor alone, or a window's upper end, is therefore no sign that it's stable. In the other limit, if its carbon can also become graphite with no barrier, which may be too easy, the precursor alone first goes on depositing at 375 °C in rev-vdW-DF2.", "rev-vdW-DF2": 648.0, "r²SCAN+rVV10": 923.0, "optB88-vdW": 673.0}, {"member": "TiCpCl3", "note": "The precursor's carbon has no sink in the model's main runs, so any that stays shuts the face, and limits the growth by assumption. A lack of deposition by the precursor alone, or a window's upper end, is therefore no sign that it's stable. In the other limit, if its carbon can also become graphite with no barrier, which may be too easy, the precursor alone first goes on depositing at 425 °C in rev-vdW-DF2.", "rev-vdW-DF2": 698.0, "r²SCAN+rVV10": 748.0, "optB88-vdW": 698.0, "RPBE": 748.0}], "agreement": {"all methods but RPBE": {"on_each_member's_sign": {"agree": 8, "disagree": 0}, "on_each_pair's_order": {"agree": 15, "disagree": 6, "too_close_to_tell": 7}}, "all methods": {"on_each_member's_sign": {"agree": 8, "disagree": 0}, "on_each_pair's_order": {"agree": 14, "disagree": 7, "too_close_to_tell": 7}}, "r²SCAN+rVV10 against rev-vdW-DF2": {"on_each_member's_sign": {"agree": 8, "disagree": 0}, "on_each_pair's_order": {"agree": 16, "disagree": 4, "too_close_to_tell": 8}, "mean_difference": 93.8, "mean_absolute_difference_as_percent_of_the_mean_size": 14.5, "mean_absolute_difference_in_changes_between_members_as_percent_of_their_mean_size": 142.3}, "optB88-vdW against rev-vdW-DF2": {"on_each_member's_sign": {"agree": 8, "disagree": 0}, "on_each_pair's_order": {"agree": 20, "disagree": 0, "too_close_to_tell": 8}, "mean_difference": 0.0, "mean_absolute_difference_as_percent_of_the_mean_size": 2.9, "mean_absolute_difference_in_changes_between_members_as_percent_of_their_mean_size": 35.1}, "RPBE against rev-vdW-DF2": {"on_each_member's_sign": {"agree": 4, "disagree": 0}, "on_each_pair's_order": {"agree": 4, "disagree": 0, "too_close_to_tell": 2}, "mean_difference": 43.8, "mean_absolute_difference_as_percent_of_the_mean_size": 11.1}}}, {"quantity": "the width of the film's window of self-limited growth up to 400 °C, in K (25 for each temperature in it)", "methods_and_checks": ["Our own mean-field simulations of thermal ALD on one face of the film, every 25 °C from 50 to 650 °C, with rate constants from plane-wave DFT: rev-vdW-DF2's structures and vibrations, and each functional's single points. The model has only the film's own surface and buries free carbon only where a quantity says so, so it can miss the decomposition that ends a real window. It assumes that by-products never return, so that an uphill cycle can run, that a dose of Si or B limits itself, and that just one layer of a compound film can react in a cycle, and mixes freely. It also assumes that H and a co-reactant's own species don't crowd the precursor's, though in DFT's layers they do. Many windows rest on that, so a note gives rev-vdW-DF2's value with shared crowding where it differs. Each cycle has its own list of steps, whose choice can change a carbon-bearing precursor's growth hundreds of times, and decide whether there is any. A full layer can jam, since a step's products need their whole size in it, which can give a false lack of growth. Growth can be very sensitive to those sizes: making one residue 7% smaller cut one cycle's a hundredfold, and giving fragments that differ only in H their own sizes, in place of one, moved some onsets by over 200 K, in several functionals alike. Growth counts as the film's where it's near its composition, the precursor doesn't go on depositing with its residues, and no one foreign solid stays favoured, with over one atom a nm² of its foreign elements on the face, through all the doses (in unlimited growth, the precursor's) of the last cycle, or of most of the last ones where they swing. One usually is after some dose, so a real film may be impure. Growth doesn't count as self-limited where a longer dose of the precursor, or of a co-reactant with Al or Zn, was found to raise the deposit steeply, to several layers. All four functionals put every checked deposition from a halide, a carbonyl or RuO4 too far uphill, by about half of its enthalpy's mean size, so a lack of growth, or etching, may be false even where they agree. This model missed our pass mark against published processes (70% of each outcome right, and temperatures within 50 K, better than guessing their median and 75% in order). So did an earlier version, whose cases guided its changes. It ran at its own doses, on flat faces, and is fitted to no case, but wasn't built blind to any. Growth counted, self-limited or not, at any temperature that the paper tried, unless one foreign solid stayed favoured. The figures are rev-vdW-DF2's. Its new cases are too few for a pass. Of 6 processes that grew the metal, it grew it in 3, but all of those are just old cases with one more dose. In 6 that grew an oxide or a nitride, it grew no metal, but nothing else either. For 7 precursors, its temperatures of decomposition were a mean 219 K from the published ones (42% of the absolute temperature; +162 K with its sign), or 120 K (23%; +40 K) if their carbon can become graphite, against 85 K for guessing their median. Many of the published ones are only upper bounds, and one is disputed. On the old cases, which are no test of the changes, it grew the metal in 19 of the 24 that did (RPBE in 4, and rev-vdW-DF2 in 2 if every adsorbate crowds every other), and wrongly in 3 of the 11 that didn't. It was off by 78 K (16%; +58 K) in 18 lowest reported temperatures of growth, against 47 K for guessing, and by 267 K (50%; +255 K) in 8 of decomposition, or 126 K (24%; +37 K) with graphite, against 86 K. Temperatures outside 50 to 650 °C count as those ends, and without graphite 9 of the 15 precursors didn't decompose below 650 °C. Most of the processes that grew the metal burn the ligands of Ru, Rh or Ir, and none confirms the model's growth from a chloride, or of a silicide or an aluminide. The model also missed our pass mark on published processes for Co, Cu, Ni, Pt, W and four nitrides, with no silicide or aluminide among them. They were listed beforehand, but the model was then changed after runs on closely related cycles, and a few weren't calculated. In rev-vdW-DF2 it grew the metal in 13 of 15 that did (7 if every adsorbate crowds every other, and 4 in RPBE), though two of those were only a Cu precursor's own decomposition. The count stayed at 13 until more of nitrogen's steps were added, which made it 14, but that came after these results had been seen, so the gain is no test. It grew the metal in just 2 of 12 more that had been set aside as poorer tests. It grew a conducting nitride in 2 of 10 that did, and only from 450 °C. Of 28 that gave an oxide, another nitride or nothing, it wrongly grew the conductor in 11 (4 with that crowding), and nothing in 14. With O₂ or O₃ as the only co-reactant, all 12 processes of Co, Cu, Ni and W really gave oxides, but it gave the metal in 7. It was off by a mean 122 K (23% of the absolute temperature; +89 K with its sign) in 11 lowest reported temperatures of growth, most of all on the nitrides, against 79 K for guessing their median. In 11 temperatures of decomposition, many only bounds and none on Cu or Ni, it was off by 264 K (51%; +264 K), or 135 K (26%; +84 K) with graphite, against 66 K. Those figures count as 650 °C the 2 that didn't grow below that, and the 7 that didn't decompose (1 with graphite)."], "members": [{"member": "Ti(C6H6)2", "note": "The precursor's carbon has no sink in the model's main runs, so any that stays shuts the face, and limits the growth by assumption. A lack of deposition by the precursor alone, or a window's upper end, is therefore no sign that it's stable. In the other limit, if its carbon can also become graphite with no barrier, which may be too easy, the precursor alone first goes on depositing at 325 °C in rev-vdW-DF2. Near or below the simulated amounts of Si*, DFT's layers rebuild the face or react, so their saturation is unsure, and a real face may go on reacting.", "rev-vdW-DF2": 0.0, "r²SCAN+rVV10": 0.0, "optB88-vdW": 0.0, "RPBE": 0.0}, {"member": "Ti(CH3)2Cp2", "note": "The precursor's carbon has no sink in the model's main runs, so any that stays shuts the face, and limits the growth by assumption. A lack of deposition by the precursor alone, or a window's upper end, is therefore no sign that it's stable. In the other limit, if its carbon can also become graphite with no barrier, which may be too easy, the precursor alone first goes on depositing at 375 °C in rev-vdW-DF2. Near or below the simulated amounts of Si*, DFT's layers rebuild the face or react, so their saturation is unsure, and a real face may go on reacting.", "rev-vdW-DF2": 0.0, "r²SCAN+rVV10": 0.0, "optB88-vdW": 0.0, "RPBE": 0.0}, {"member": "Ti(CH3)Cl3", "note": "Any metal from the precursor by itself grows at this compound face's rates, though it would soon cover the face, so such growth may be false. The precursor's carbon has no sink in the model's main runs, so any that stays shuts the face, and limits the growth by assumption. A lack of deposition by the precursor alone, or a window's upper end, is therefore no sign that it's stable. In the other limit, if its carbon can also become graphite with no barrier, which may be too easy, the precursor alone first goes on depositing at 275 °C in rev-vdW-DF2. TiCl3 leaves as fast as its vapour pressure in the model allows at 175 °C in rev-vdW-DF2; 200 to 225 °C in r²SCAN+rVV10; 225 to 250 °C in optB88-vdW. That rate is an upper bound, and the pressure can be several powers of ten off, so any etching, onset or end of growth there is unsure. Near or below the simulated amounts of Si*, DFT's layers rebuild the face or react, so their saturation is unsure, and a real face may go on reacting.", "rev-vdW-DF2": 0.0, "r²SCAN+rVV10": 0.0, "optB88-vdW": 0.0, "RPBE": 0.0}, {"member": "Ti(CH3CH(CH3)O)4", "note": "Any metal from the precursor by itself grows at this compound face's rates, though it would soon cover the face, so such growth may be false. The precursor's carbon has no sink in the model's main runs, so any that stays shuts the face, and limits the growth by assumption. A lack of deposition by the precursor alone, or a window's upper end, is therefore no sign that it's stable. In the other limit, if its carbon can also become graphite with no barrier, which may be too easy, the precursor alone first goes on depositing at 300 °C in rev-vdW-DF2. Near or below the simulated amounts of Si*, DFT's layers rebuild the face or react, so their saturation is unsure, and a real face may go on reacting.", "rev-vdW-DF2": 0.0, "r²SCAN+rVV10": 0.0, "optB88-vdW": 0.0, "RPBE": 0.0}, {"member": "Ti(N(CH3)2)2Cl2", "note": "Any metal from the precursor by itself grows at this compound face's rates, though it would soon cover the face, so such growth may be false. The precursor's carbon has no sink in the model's main runs, so any that stays shuts the face, and limits the growth by assumption. A lack of deposition by the precursor alone, or a window's upper end, is therefore no sign that it's stable. In the other limit, if its carbon can also become graphite with no barrier, which may be too easy, the precursor alone first goes on depositing at 500 °C in rev-vdW-DF2. Near or below the simulated amounts of Si*, DFT's layers rebuild the face or react, so their saturation is unsure, and a real face may go on reacting.", "rev-vdW-DF2": 0.0, "r²SCAN+rVV10": 0.0, "optB88-vdW": 0.0, "RPBE": 0.0}, {"member": "Ti(N(CH3)2)3Cp", "note": "As the precursor lands, a ligand already lets go of much of its hold on the metal, so its binding includes that, and its first barriers aren't those of the whole molecule. Whether a search finds such a form is partly chance, and can make similar precursors' binding differ by over 2 eV. The precursor's carbon has no sink in the model's main runs, so any that stays shuts the face, and limits the growth by assumption. A lack of deposition by the precursor alone, or a window's upper end, is therefore no sign that it's stable. In the other limit, if its carbon can also become graphite with no barrier, which may be too easy, the precursor alone first goes on depositing at 400 °C in rev-vdW-DF2. Near or below the simulated amounts of Si*, DFT's layers rebuild the face or react, so their saturation is unsure, and a real face may go on reacting.", "rev-vdW-DF2": 0.0, "r²SCAN+rVV10": 0.0, "optB88-vdW": 0.0, "RPBE": 0.0}, {"member": "Ti(N(CH3)2)4", "note": "The precursor's carbon has no sink in the model's main runs, so any that stays shuts the face, and limits the growth by assumption. A lack of deposition by the precursor alone, or a window's upper end, is therefore no sign that it's stable. In the other limit, if its carbon can also become graphite with no barrier, which may be too easy, the precursor alone first goes on depositing at 375 °C in rev-vdW-DF2. Near or below the simulated amounts of Si*, DFT's layers rebuild the face or react, so their saturation is unsure, and a real face may go on reacting.", "rev-vdW-DF2": 0.0, "r²SCAN+rVV10": 0.0, "optB88-vdW": 0.0, "RPBE": 0.0}, {"member": "TiBr4", "note": "With shared crowding, 0 K. Up to 400 °C the film is etched as TiBr3 in only some functionals (400 °C in RPBE), so that may be their error. Near or below the simulated amounts of Si*, DFT's layers rebuild the face or react, so their saturation is unsure, and a real face may go on reacting.", "r²SCAN+rVV10": 0.0}, {"member": "TiCl4", "note": "With shared crowding, 25 K. Whether the film grows up to 400 °C in rev-vdW-DF2 is reversed if a metal atom can join or leave the film with one halogen, as at a kink. Near or below the simulated amounts of Si*, DFT's layers rebuild the face or react, so their saturation is unsure, and a real face may go on reacting.", "rev-vdW-DF2": 0.0, "r²SCAN+rVV10": 0.0, "optB88-vdW": 0.0}, {"member": "TiCpCl3", "note": "The precursor's carbon has no sink in the model's main runs, so any that stays shuts the face, and limits the growth by assumption. A lack of deposition by the precursor alone, or a window's upper end, is therefore no sign that it's stable. In the other limit, if its carbon can also become graphite with no barrier, which may be too easy, the precursor alone first goes on depositing at 425 °C in rev-vdW-DF2. Near or below the simulated amounts of Si*, DFT's layers rebuild the face or react, so their saturation is unsure, and a real face may go on reacting.", "rev-vdW-DF2": 0.0, "r²SCAN+rVV10": 0.0, "optB88-vdW": 0.0, "RPBE": 0.0}, {"member": "TiF4", "note": "With shared crowding, 0 K. TiF3 leaves as fast as its vapour pressure in the model allows at 275 to 325 °C in rev-vdW-DF2; 375 to 475 °C in r²SCAN+rVV10; 325 to 400 °C in optB88-vdW. That rate is an upper bound, and the pressure can be several powers of ten off, so any etching, onset or end of growth there is unsure. Near or below the simulated amounts of Si*, DFT's layers rebuild the face or react, so their saturation is unsure, and a real face may go on reacting.", "r²SCAN+rVV10": 0.0}, {"member": "TiI4", "note": "With shared crowding, 0 K. Up to 400 °C the film is etched as TiI3 (which is assumed to be as volatile as TiBr3) in only some functionals (375 to 400 °C in RPBE), so that may be their error. Near or below the simulated amounts of Si*, DFT's layers rebuild the face or react, so their saturation is unsure, and a real face may go on reacting."}]}]}